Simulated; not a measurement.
{"property": "structure and energy of a dislocation's core", "host": "BP", "host_structure": "zinc-blende", "dislocation": "30° Shockley partial", "burgers_vector": "1/6⟨112⟩, 1.85 Å long", "line": "⟨110⟩", "glide_plane": "{111}", "form": "shuffle set, without the glide set's core column", "series": "The 30° Shockley partial by host and by form, and the dislocations of BP.", "cell": "A periodic cell of 284 atoms, 6.4 Å long along the line, has two straight dislocations of opposite sign, joined by a ribbon of intrinsic stacking fault. Each lies 15 Å from the nearest other, and the cell was strained to cancel its mean stress, except along the line. The two cores are chemically unlike, and can carry opposite charges, which shifts each one's electrostatic potential.", "method": "Plane-wave PAW DFT, at 0 K, with no vibrations or spin–orbit coupling. Every run has a cutoff of 330 eV (the middle of its fade, and below the program's default for many elements) and Gaussian smearing of 0.01 eV. r²SCAN relaxed the structures, at its own lattice. The values in HSE06 and a dielectric-dependent r²SCAN hybrid (11.4% exact exchange, which is 1/ε∞ in r²SCAN) are single points on those. Each supercell's energy follows the DFT code's search for lower electronic states, magnetic ones included. Forces are under 0.005 eV/Å on a 1×1×2 k-mesh that is shifted by a quarter step. The final energies and bands are on Γ-centred meshes, of 1×1×6 in r²SCAN, and 1×1×4 in HSE06 and the dielectric-dependent r²SCAN hybrid.", "search": "Classical potentials, fitted to other crystals of this sort or to this one, relaxed 693 starts from elasticity, some after heating. DFT relaxed 3 of their low or well-known forms. The learned potential PET-MAD then relaxed 320 random leaps from the lowest, and DFT relaxed none of its other forms. Only neutral, stoichiometric cells of this period were tried.", "definition": "Energies are for each Å of one dislocation, as the mean of the two. The excess is over the same atoms in the perfect crystal, and depends on this cell. The core's energy is that less the array's anisotropic elastic energy and the fault's, such that a lone dipole of width d along x has 2 E_core + 2 K ln(d/b) + γd. So it depends on the choice of b as the core's radius. The excess volume is the cell's over the crystal's for the same atoms, at the crystal's length along the line. Forms are compared by the core's energy, with r²SCAN's elastic and fault energies in every method.", "known_errors": "This kind of calculation missed its check against measurements. Only 4 of 11 HSE06 level depths were within a factor of 1.5 (median error 61%), and those of partials in CdTe, ZnSe and GaN, which charge each other in these cells, were 680–850% too deep. r²SCAN matched 9 of 11 imaged forms, no better than guessing, missing AlN's edge and GaN's mixed core. Two spacings in CdTe were 1% and 11% too wide. Energies and bond lengths are unchecked. For the lowest forms of 12 partials and Lomer dislocations, a cell with 1.8 times the atoms changed the core's energy by 0.005 eV/Å (2%) on average, and the array's HSE06 gap by 0.05 eV (5%). Split and metallic cores can change several times as much. In 19 random cases, twice as many leaps from another seed found a lower form twice, by up to 0.015 eV/Å (4%), and once missed the first search's, by 0.07 eV/Å (12%). In 58 tests of r²SCAN, PBEsol and RPBE on small cells, these settings gave forces within 0.5% of those at 600 eV with the default cores.", "excess_energy_eV_per_ang": {"r²SCAN": 1.501, "HSE06": 1.577, "dielectric-dependent r²SCAN hybrid": 1.564}, "in_r²SCAN": {"core_energy_eV_per_ang": 0.946, "elastic_energy_eV_per_ang": 0.511, "prefactor_K_eV_per_ang": 0.3, "fault_energy_mJ_per_m2": 76, "excess_volume_ang3_per_ang": 3.0, "crystal": {"lattice_ang": {"a": 4.536}, "stiffness_GPa": {"C11": 362, "C12": 73, "C44": 198}}}, "forms": {"energy_over_r²SCAN's_lowest_form_eV_per_ang": {"glide set, with its core atoms paired along the line": {"r²SCAN": 0.0, "HSE06": 0.0, "dielectric-dependent r²SCAN hybrid": 0.0}, "shuffle set, without the glide set's core column": {"r²SCAN": 0.701, "HSE06": 0.771, "dielectric-dependent r²SCAN hybrid": 0.74}}, "agreement": "No method puts another form more than 0.005 eV/Å below r²SCAN's lowest.", "caution": "Some of these results are doubtful; see the notes after them.", "starts_that_gave_no_form_of_their_own": {"glide set, unreconstructed": "It became like the form: glide set, with its core atoms paired along the line."}, "notes_on_the_results": {"caution": ["The forms' two cores ended from 15 to 18 Å apart along x. The elastic term makes up for that only roughly: one 60° core of Si differed by 0.06 eV/Å (18%) between 17 and 21 Å."]}}, "Kohn_Sham_levels": {"about": "In eV above the perfect crystal's valence edge, as the potential at the atoms farthest from the cores places it, and at the mesh's k-points. Each lowest_empty_level includes any fall that r²SCAN finds on a mesh with 3×3 points across the line, which catches valleys away from Γ. They include the shifts from the array's strain and its fault. Where has_gap is false, bands overlap or are partly filled. bands has up to four filled and four empty ones that reach into the gap (in a magnetic cell each is one spin's), each as its lowest and highest level, its filling, and at its end nearest mid-gap its shares within 2.3 bonds of the P core and the B core (where an even spread gives 0.11).", "r²SCAN": {"crystal's_gap": 1.42, "highest_filled_level": 0.38, "lowest_empty_level": 0.59, "has_gap": true, "sum_of_the_moments'_sizes_muB": 2.1}, "HSE06": {"crystal's_gap": 1.96, "highest_filled_level": 0.42, "lowest_empty_level": 1.1, "has_gap": true, "sum_of_the_moments'_sizes_muB": 2.42, "bands": [[-0.02, 0.2, 1.0, 0.82, 0.0], [-0.02, 0.2, 1.0, 0.82, 0.0], [0.35, 0.41, 1.0, 0.72, 0.0], [0.35, 0.42, 1.0, 0.72, 0.0], [1.1, 1.22, 0.0, 0.0, 0.83], [1.1, 1.22, 0.0, 0.0, 0.83], [1.48, 1.55, 0.0, 0.8, 0.01], [1.48, 1.55, 0.0, 0.8, 0.01]]}, "dielectric-dependent r²SCAN hybrid": {"crystal's_gap": 2.0, "highest_filled_level": 0.33, "lowest_empty_level": 1.14, "has_gap": true, "sum_of_the_moments'_sizes_muB": 2.46}}, "structure_in_r²SCAN": {"about": "z is along the line, and y normal to {111}. The atoms nearest to a core are given as element, x, y and z in Å from its middle, and Löwdin charge in e (less the cell's mean). Atoms count as bonded within 1.2 times the crystal's bond, and like ones that share no unlike neighbour within 1.22 times their covalent radii's sum and 1.4 bonds (1.5 if both lack a neighbour). A core is named after the element of most of its oddly bonded atoms.", "cell_ang": [[17.13, -15.7, 0.84], [16.14, 15.7, -0.89], [0.0, 0.0, 6.42]], "P core": {"period_ang": 3.21, "in_6.42_ang_of_line": {"rings_of_3_4_5_or_7_atoms": {}, "atoms_without_their_four_usual_neighbours": {"P bonded to 3 B": 6}}, "shortest_and_longest_bonds_ang": {"B–P": [1.91, 2.04]}, "least_and_greatest_bond_angle_deg": [103, 117], "least_and_greatest_Voronoi_volume_percent_over_the_crystal's": [-4.1, 32.2], "atoms": ["P -1.53 -0.66 1.70 0.40", "P -1.53 -0.66 4.91 0.40", "P 1.63 -0.67 0.77 0.40", "P 1.63 -0.67 3.97 0.40", "P 0.03 1.94 4.44 0.45", "P 0.03 1.94 1.23 0.45", "B -2.48 -0.05 0.05 -0.63", "B -2.48 -0.05 3.26 -0.63", "B 2.57 -0.05 2.41 -0.63", "B 2.57 -0.05 5.62 -0.63", "B -0.85 2.57 6.08 -0.65", "B -0.85 2.57 2.88 -0.65", "B -1.37 -2.62 5.10 -0.61", "B -1.37 -2.62 1.89 -0.61", "B 1.49 -2.65 0.58 -0.61", "B 1.49 -2.65 3.79 -0.61", "B 1.85 2.59 4.28 -0.65", "B 1.85 2.59 1.07 -0.65", "P -2.66 1.90 3.06 0.66", "P -2.66 1.90 6.26 0.66", "P -0.41 -3.28 3.56 0.62", "P -0.41 -3.28 0.35 0.62", "P 2.73 1.91 5.83 0.65", "P 2.73 1.91 2.62 0.65"]}, "B core": {"period_ang": 3.21, "in_6.42_ang_of_line": {"rings_of_3_4_5_or_7_atoms": {}, "atoms_without_their_four_usual_neighbours": {"B bonded to 3 P": 6}}, "shortest_and_longest_bonds_ang": {"B–P": [1.9, 2.04]}, "least_and_greatest_bond_angle_deg": [102, 119], "least_and_greatest_Voronoi_volume_percent_over_the_crystal's": [-4.8, 29.8], "atoms": ["B 1.50 0.70 6.40 -0.49", "B 1.50 0.70 3.19 -0.49", "B -0.15 -1.83 3.59 -0.55", "B -0.15 -1.83 0.38 -0.55", "B -1.76 0.70 0.75 -0.49", "B -1.76 0.70 3.96 -0.49", "P 2.38 0.07 4.82 0.67", "P 2.38 0.07 1.61 0.67", "P 0.74 -2.43 5.16 0.68", "P 0.74 -2.43 1.95 0.68", "P -2.63 0.06 2.33 0.67", "P -2.63 0.06 5.54 0.67", "P 1.25 2.62 2.96 0.63", "P 1.25 2.62 6.16 0.63", "P -1.56 2.65 4.20 0.61", "P -1.56 2.65 1.00 0.61", "P -1.94 -2.50 3.73 0.69", "P -1.94 -2.50 0.52 0.69", "B 2.57 -1.86 4.99 -0.66", "B 2.57 -1.86 1.78 -0.66", "B 0.32 3.31 1.27 -0.60", "B 0.32 3.31 4.48 -0.60", "B -2.84 -1.88 5.38 -0.67", "B -2.84 -1.88 2.17 -0.67"]}}, "run_times": ["r²SCAN relaxations of a clean dipole's atoms and cell, in the DFT code, 2 runs (284 to 288 atoms): 507 to 3,066 s each on 8 vCPUs (AMD EPYC).", "r²SCAN band edges of a clean dipole, in the DFT code, 2 runs (284 atoms): 41 to 66 s each on 16 vCPUs (AMD EPYC).", "r²SCAN band edges of a clean dipole, in the DFT code (284 atoms): 27 s on one H100.", "r²SCAN single point of a clean dipole, with a search for lower electronic states, in the DFT code (284 atoms): 673 s on 16 vCPUs (AMD EPYC).", "HSE06 single point of a clean dipole, with a search for lower electronic states, in the DFT code (284 atoms): 28 s on one H100.", "dielectric-dependent r²SCAN hybrid single point of a clean dipole, with a search for lower electronic states, in the DFT code (284 atoms): 40 s on one H200.", "r²SCAN relaxations of the stacking fault alone, in the DFT code (12 atoms): 27 s on 8 vCPUs (AMD EPYC).", "a search for other forms of the cores, with the learned potential PET-MAD, 2 runs (284 to 288 atoms): 338 to 720 s each on 16 vCPUs (AMD EPYC, Intel Xeon).", "r²SCAN single point of the perfect supercell, with a search for lower electronic states, in the DFT code (288 atoms): 88 s on 16 vCPUs (AMD EPYC).", "HSE06 single point of the perfect supercell, with a search for lower electronic states, in the DFT code (288 atoms): 17 s on one H200.", "dielectric-dependent r²SCAN hybrid single point of the perfect supercell, with a search for lower electronic states, in the DFT code (288 atoms): 36 s on one H100."]}